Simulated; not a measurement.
{"property": "local vibrational modes of a defect", "host": "hafnon, HfSiO₄", "formula": "HfSiO4", "defect": "B on a site of Si", "symbol": "B_Si", "charge": "-1", "space_group_of_the_host": "I4_1/amd", "series": ["Local modes of an atom on a site of Si in hafnon, HfSiO₄", "Local modes of B_Si in hafnon, HfSiO₄, by charge", "Local modes of B_Si(-1) across hosts"], "method": "Every value is calculated by DFT, and not measured, in the plane-wave PAW program VASP 6.6.1, and is in the meta-GGA r²SCAN unless it's under another method's name. The cell has 96 sites, on the lattice of r²SCAN in our DFT code, with one mean-value k-point, a cutoff of 500 eV and the PAW files B_GW, Hf_sv_GW, O_GW_new and Si. Its charge has a uniform background, and its forces no correction for that. Each run began with a rough one in PBEsol, from neutral atoms, whose mismatch in charge can set off a BRMIX warning there. The form and spin that it starts from were the lowest at this charge in HSE06, in a search of many sites, shapes and spins in our DFT code, on an earlier build, in which this charge is stable for some Fermi levels. That leaves out states whose carrier spreads into the host's bands. Such a search misses a lower form in about 4% of cases. r²SCAN relaxed that start, and moved the light atom (B#1) by ±0.02 Å along three axes. The other force constants began as the perfect supercell's in r²SCAN, with guessed springs for new bonds. Those that a local mode needs were then calculated, by further moves along it, until at least 95% of it lay along calculated moves. That analysis is by our own code. To compare methods, the screened hybrid HSE06 and the GGAs PBEsol and RPBE were each set to relax the defect in that cell, and to move it there along the highest of those modes, up to three (only the highest of a degenerate set), allowing for a small change in their shape. All keep that one lattice. Each method's own would change its values. There is no dispersion term, spin–orbit coupling, temperature or zero-point expansion of the lattice.", "lab_check": "For modes of heavier atoms, r²SCAN passed a check against 45 measured lines in semiconductors, with none in an oxide. It found no mode for one. Its harmonic values of the rest were 2.0% off on average and 9% at worst, and its changes between defects in one host were 8% off, with the right sign in 269 of the 270 that were over 3%. HSE06 was about 2% off, and PBEsol and RPBE 3 to 4% too low. Over both H and heavier atoms, 45 isotope shifts were 4.6% off. Most of the measured lines were read in abstracts, reviews and tables, and no mode in a gap of the host's bands was among them.", "known_error": "In 95 defects in oxides, nitrides and other crystals with wide gaps, a cell of about twice this size changed local modes by 0.5% on average and 2.6% at most, but for one that relaxed otherwise. A 2×2×2 k-mesh changed those of about 120 defects by 0.2% on average and 3% at most. Harder PAW files at 950 eV changed 115 defects' modes by 0.5% on average and 7% at most. Moving every atom changed three defects' by at most 0.2%. A mode near a band's edge can count as local in one cell and not in another, and one can be missed if it's weakly localised, above all in a gap, or if it lies mostly on a displaced neighbour. Under 1,000 cm⁻¹ HSE06's values, which come from its forces, are now and then rough. ", "definitions": "A local mode here lies outside the perfect crystal's phonon bands (over 1% above their top, or in a gap and 2.5% clear of them), and has at least 30% of its kinetic energy on the light atoms and their neighbours. The defect's other atoms may have modes of their own, which are given apart, and only where they were calculated and lie over 2% above the bands. The point group is that of the atoms within about 3 Å of the defect, to 0.05 Å. Modes that it makes degenerate are given as one, at their mean, since the cell's shape and its k-points can split them, and can lower the point group too. Wavenumbers are harmonic unless they're called anharmonic, and are for each element's commonest isotope. Whether a mode shows in infrared absorption or Raman scattering isn't calculated. A light atom's force constants and own wavenumbers are with every other atom held, along its three principal axes, and aren't lines of a spectrum. Its quartiles are those of the wavenumbers among which its kinetic energy along that axis is shared once all atoms move. Inside the host's bands these are rough, since they rest mostly on the perfect crystal's force constants, and are no sharp lines. A small v is a vacancy.", "structure_in_r²SCAN": {"shape": "One B lies on a 4-fold site of Si, with 4 O at 1.51 Å.", "point_group": "D2d", "atoms_Å": {"B#1": "0.000 0.000 0.000", "O#2": "0.000 1.146 0.982", "O#3": "1.146 0.000 -0.983", "O#4": "-1.146 0.000 -0.983", "O#5": "0.000 -1.146 0.983"}, "largest_force_left_eV/Å": 0.003}, "electrons_in_r²SCAN": {"net_spin_μB": 0, "least_gap_within_one_spin_at_the_k_point_eV": 5.51, "energies_of_other_net_spins_above_it_unrelaxed_eV": {"2 μB": 5.73}}, "top_of_the_host's_phonon_bands_in_r²SCAN": "1117 cm⁻¹, from the force constants of a perfect cell of 180 sites. Those lack the long-range field of the longest longitudinal optical waves, which may lie higher, or in a gap. Without that field a gap among the optical bands can also close, and a mode in it then isn't listed.", "local_modes": [{"r²SCAN_wavenumber_cm⁻¹": 817, "degeneracy": 1, "lies": "in the gap between the host's phonon bands, from 681 to 877 cm⁻¹", "shares_of_its_kinetic_energy": {"B#1": 0.78}, "moves_for_a_longest_of_1": {"B#1": "0.00 0.00 1.00", "O#2": "0.00 0.01 -0.13", "O#3": "-0.01 0.00 -0.13", "O#4": "0.01 0.00 -0.13", "O#5": "0.00 -0.01 -0.13"}, "changes_of_bonds_with_those_moves": {"B#1–O#2": -0.73, "B#1–O#5": -0.72, "B#1–O#4": 0.73, "B#1–O#3": 0.72}, "direction_of_B#1's_move": "0° from the c axis", "isotopes_in_r²SCAN": [{"change": "¹⁰B in place of ¹¹B at B#1", "wavenumber_cm⁻¹": 847, "shift_cm⁻¹": 30.1}], "by_method_cm⁻¹": {"r²SCAN": 817, "HSE06": 836, "PBEsol": 822, "RPBE": 826}, "methods'_range_as_%_of_their_mean": 2.2}, {"r²SCAN_wavenumber_cm⁻¹": 784, "degeneracy": 2, "split_in_this_cell_into_cm⁻¹": [785, 783], "lies": "in the gap between the host's phonon bands, from 681 to 877 cm⁻¹", "shares_of_its_kinetic_energy": {"B#1": 0.69, "O#2": 0.04, "O#3": 0.04, "O#4": 0.04, "O#5": 0.04}, "isotopes_in_r²SCAN": [{"change": "¹⁰B in place of ¹¹B at B#1", "wavenumber_cm⁻¹": 811, "shift_cm⁻¹": 26.4}], "by_method_cm⁻¹": {"r²SCAN": 785, "HSE06": 806, "PBEsol": 787, "RPBE": 793}, "methods'_range_as_%_of_their_mean": 2.6}, {"r²SCAN_wavenumber_cm⁻¹": 752, "degeneracy": 1, "lies": "in the gap between the host's phonon bands, from 681 to 877 cm⁻¹", "motion": "It's mostly a motion of other atoms, with under a tenth of its kinetic energy on B#1.", "shares_of_its_kinetic_energy": {"O#3": 0.22, "O#4": 0.22, "O#2": 0.22, "O#5": 0.22}, "moves_for_a_longest_of_1": {"B#1": "0.00 0.00 -0.07", "O#2": "0.00 -0.99 -0.04", "O#3": "1.00 0.00 -0.04", "O#4": "-0.99 0.00 -0.04", "O#5": "0.00 0.99 -0.04"}, "changes_of_bonds_with_those_moves": {"B#1–O#2": -0.73, "B#1–O#5": -0.73, "B#1–O#4": 0.73, "B#1–O#3": 0.74}, "by_method_cm⁻¹": {"r²SCAN": 752, "HSE06": 752, "PBEsol": 736, "RPBE": 746}, "methods'_range_as_%_of_their_mean": 2.2}], "light_atoms_in_r²SCAN": [{"atom": "B#1", "neighbours_Å": {"O#2": 1.51, "O#5": 1.51, "O#4": 1.51, "O#3": 1.51}, "principal_axes": [{"axis": "0.00 0.00 1.00", "force_constant_eV/Å²": 25.5, "own_wavenumber_cm⁻¹": 794, "quartiles_cm⁻¹": [820, 820, 820]}, {"axis": "0.04 1.00 0.00", "force_constant_eV/Å²": 20.9, "own_wavenumber_cm⁻¹": 718, "quartiles_cm⁻¹": [680, 790, 790]}, {"axis": "1.00 -0.04 0.00", "force_constant_eV/Å²": 20.7, "own_wavenumber_cm⁻¹": 716, "quartiles_cm⁻¹": [680, 780, 780]}]}], "bonds_by_method_Å": {"mean from B#1 to O#2, O#5, O#4 and O#3": {"r²SCAN": 1.51, "HSE06": 1.508, "PBEsol": 1.511, "RPBE": 1.509}}, "host_crystal": {"primitive_cell_Å": ["3.2906 3.2906 2.9854", "-3.2906 -3.2906 2.9854", "3.2906 -3.2906 -2.9854"], "supercell_matrices": {"96 sites": [[-2, 0, 0], [0, 0, -2], [-2, -2, -2]]}}, "run_times": ["r²SCAN relaxation, force constants and local modes, in VASP, in the small cell (96 atoms): 3,080 s on 16 vCPUs (AMD EPYC).", "HSE06 relaxation and displacements, in VASP, in the small cell (96 atoms): 2,517 s on 32 vCPUs (AMD EPYC).", "PBEsol relaxation and displacements, in VASP, in the small cell (96 atoms): 1,089 s on 16 vCPUs (AMD EPYC).", "RPBE relaxation and displacements, in VASP, in the small cell (96 atoms): 769 s on 16 vCPUs (AMD EPYC).", "r²SCAN single point at another spin, in VASP, in the small cell, begun again by direct minimisation as density mixing had failed (96 atoms): 1,253 s on 16 vCPUs (AMD EPYC)."]}